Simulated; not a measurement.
{"reaction": "Rh(Me-amd)(CO)2 + F → Rh(CH3NC(CH2)NCH3)(CO)2 + HF", "what": "Abstraction in the gas: F takes H from C.", "abbreviations": {"Me-amd": "N,N'-dimethylacetamidinate, C4H9N2"}, "about": "One reaction of two uncharged molecules in the gas. The first is a precursor for atomic layer or chemical vapour deposition, a fragment of one or the product of its earlier exchanges, and the other a co-reactant, etchant, by-product or radical that it may meet. Such reactions run where doses overlap, and are only analogues of those on a surface. The reaction was listed by rule, so the same pair may react faster in another way, and its molecules may never have been made. Each is taken as a monomer, though some, such as BH3 and many of Al's, dimerise. Formulas show which atoms are joined, and no multiple bonds.", "method": {"program": "PySCF 2.15.1, in Gaussian basis sets with density fitting. Elements beyond Kr have scalar-relativistic core potentials, and lighter ones no relativity.", "search": "The learned potential OrbMol-v2 searched each molecule's shapes, conformers and spins. It sought the path from random guesses with the bonds half made, and by drawing the free molecules together, and followed each saddle down on both sides. Isomers of one complex are taken to interconvert freely.", "structures": "The lowest few forms of each molecule and the lowest path's saddles were relaxed in ωB97X-D3(BJ), in def2-TZVP with def2-SVP on C and H. So were that path's intermediates, and the reactants' complex and the deepest one where the potential binds them by over 34 kJ/mol, in one whole spin. That functional also gave the harmonic vibrations (by finite differences), the dipoles, the Mayer bond orders and the Hirshfeld charges, whose free atoms are spherical, spin-restricted Hartree–Fock ones.", "energies": "Single points on those structures in def2-TZVPD, with no counterpoise correction. ωB97M-V is the main method, and each molecule has the spin that is lowest in it. Open shells are unrestricted, and so is a singlet saddle, pair's complex or molecule with a partly filled d shell, where ωB97X-D3(BJ) finds that lower. Those states were tested for stability only in that functional, from which the others start. The d⁰ molecules of Cr, Ru and Os were tested too, unless a doubt says otherwise, but are taken as open shells only where all four functionals prefer that by 8 kJ/mol or more, since exact exchange favours it. Other singlet molecules are restricted and untested. r²SCAN has no exact exchange, and usually puts barriers too low. Spin–orbit coupling is left out, but for the levels of free O, OH and halogen atoms, which are from separate first-order PBE0 runs in our DFT code.", "thermal_terms": "Ideal gases at 1 bar, of rigid rotors with unscaled harmonic vibrations, each in one conformer. The entropy of modes under about 100 cm⁻¹ is damped by Grimme's formula. All the methods share these terms."}, "known_errors": ["Against measurements on small molecules, ωB97M-V missed three of our five marks. Its reaction enthalpies are off by 7 kJ/mol on average (8%) in 27 cases with no transition metal, which passed, and by 20 (24%) in 14 with one, which missed. Its 16 rates of abstraction are off threefold on average, which passed. Its 12 other rates are off twentyfold, and their changes between like cases by 106%, which missed. The worst are its only two of transition metals: Ti(NMe2)4 with NH3 is ten million times too slow, for no known reason, and Fe(CO)4 with H2, which changes spin, 20,000 times too fast. Its 20 activation energies are off by 7 kJ/mol (42%), which missed. In that order CCSD(T), which lacks that Ti case, is off by 6%, 16%, elevenfold, eightfold and 21%. Four more cases have no calculated rate. Nearly all the rates are of silanes and germanes, and none is of Mo, W, Ru, Rh or Ir, nor of an exchange between centres, a silylation, an addition to an oxo or a transfer of O.", "In 47 random cases with a rate, most of them small, a separate search from other random starts gave one over ten times higher in 1 (2%), by 300,000 times, and over ten times lower in 2.", "DFT refines only the potential's lowest saddle for a stage, unless that fails. "], "molecules": {"Rh(Me-amd)(CO)2": {"spin": "singlet", "reacting_bonds": ["C–H 1.10 Å, order 0.94"], "charges_e": ["Rh +0.22", "C -0.10"], "dipole_D": 3.68, "symmetry_number": 1}, "F": {"spin": "doublet", "dipole_D": 0.0, "symmetry_number": 1}, "Rh(CH3NC(CH2)NCH3)(CO)2": {"spin": "doublet", "charges_e": ["Rh +0.22"], "dipole_D": 3.53, "symmetry_number": 1}, "HF": {"spin": "singlet", "reacting_bonds": ["F–H 0.93 Å, order 0.97"], "charges_e": ["F -0.22"], "dipole_D": 1.9, "symmetry_number": 1}}, "reaction_enthalpy_at_298_K_kJ_mol": {"ωB97M-V": -156.1, "PW6B95-D3(BJ)": -162.0, "PBE0-D3(BJ)": -161.3, "r²SCAN-D4": -177.6, "range": "21.5 kJ/mol, 13% of their mean size", "signs": "agree"}, "of_which_zero_point_kJ_mol": -11.3, "reaction_entropy_at_298_K_J_mol_K": 13.1, "ωB97M-V_reaction_free_energy_at_1_bar_kJ_mol": {"100 °C": -161.4, "200 °C": -163.4, "300 °C": -165.6, "400 °C": -167.9}, "paths": [{"whole_spin": "doublet", "tries": 312, "path": "The lowest found, which DFT didn't confirm whole, so it has no rate. A lower one may exist.", "stages": [{"no_saddle_in_DFT": "The potential has one between the reactants' complex and the products' complex. DFT converged one from it, but its descents didn't reach those minima.", "electronic_energy_of_the_potentials_saddle_over_the_free_reactants_kJ_mol": {"ωB97M-V": -121.5, "PW6B95-D3(BJ)": -117.8, "PBE0-D3(BJ)": -111.9, "r²SCAN-D4": -140.4, "range": "28.5 kJ/mol, 23% of their mean size", "signs": "agree"}}], "lowest_complexes_found": [{"what": "the reactants' complex", "enthalpy_over_the_free_reactants_at_298_K_kJ_mol": {"ωB97M-V": -228.2, "PW6B95-D3(BJ)": -218.5, "PBE0-D3(BJ)": -210.2, "r²SCAN-D4": -236.7, "range": "26.5 kJ/mol, 12% of their mean size", "signs": "agree"}, "entropy_at_298_K_J_mol_K": -131.6, "parting": ["C–H 1.10 Å, order 0.93"], "forming": ["F–H 2.99 Å, order 0.00"], "other_bonds_between_the_two": ["Rh–F 2.10 Å, order 0.68"], "charge_on_the_first_reactants_atoms_e": 0.43, "spin_on_them": 0.81}]}], "run_times": ["search over shapes, conformers and spins, with the learned potential OrbMol-v2, 3 runs (2 to 20 atoms): 12 to 133 s each on 4 vCPUs (AMD EPYC).", "ωB97X-D3(BJ) relaxations and vibrations, and single points in four functionals, in PySCF (20 atoms): 1,319 s on 16 vCPUs (AMD EPYC).", "ωB97X-D3(BJ) relaxations and vibrations, and single points in four functionals, in PySCF, 2 runs (1 to 2 atoms): 7 to 10 s each on 4 vCPUs (AMD EPYC, Intel Xeon).", "ωB97X-D3(BJ) relaxations and vibrations, and single points in four functionals, in PySCF (19 atoms): 3,974 s on 8 vCPUs (AMD EPYC).", "search for a reaction's path, with the learned potential OrbMol-v2, 2 runs (21 atoms): 886 to 1,736 s each on 16 vCPUs (AMD EPYC).", "ωB97X-D3(BJ) saddle search and vibrations, and single points in four functionals, in PySCF (21 atoms): 8,181 s on 16 vCPUs (AMD EPYC).", "ωB97X-D3(BJ) relaxation of a complex, its vibrations, and single points in four functionals, in PySCF (21 atoms): 4,674 s on 16 vCPUs (Intel Xeon)."]}